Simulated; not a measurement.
{"formula": "Ba7CaIr2O12", "space_group": "R32", "property": "phonon spectrum", "method": {"name": "harmonic phonons by finite displacements in r²SCAN", "program": "The DFT code for the forces and phonopy 4.13 for the interpolation, with our own scripts for the force constants and sums", "known_error": "In our tests of r²SCAN on magnetic insulators, mostly with a U, the highest optical frequency at Γ, without any longitudinal shift, was typically 1% from the measured one and at worst 35% (17 crystals), and the entropy, which lacks the spins' part, up to 22% too low (4)."}, "notes": ["The force constants are from frozen waves at 6 distinct wavevectors, on a superlattice that is at least 14 Å across.", "Its magnetic state has less symmetry than its space group, as has any distortion that comes with it, which can split modes, and where it makes two kinds of one named point, the softer is listed.", "The sums over the modes are given whether or not the crystal survives to each temperature, and leave out anharmonicity, thermal expansion and the spins' part.", "An instability between the calculated wavevectors could be missed, as could a weak one to a uniform strain.", "The Debye temperature is that of a Debye spectrum with the same mean frequency, and can lie far from the usual one, which rests on the sound waves.", "The dispersion's lines are in the reciprocal axes of the conventional cell, and run from Γ up to the wave that doubles the primitive cell. A point with * is interpolated, which is least sure for the lowest branches, and can make a real mode imaginary. The moments make some equivalent directions unlike. Each line is only one of those, and its indices don't say which. Without the LO–TO splitting, its longitudinal modes may be too low at ζ = 0, and any interpolated point is less sure.", "Wavevectors q are in the reciprocal axes of the conventional cell.", "The values leave out spin–orbit coupling.", "The remaining notes are on the crystal's structure and ground state.", "The ground state's two gaps alone don't show whether spin–orbit coupling has inverted the bands.", "The magnetic orders were compared without spin–orbit coupling, which is strong on Ir, and can change which is lowest.", "r²SCAN can choose the wrong magnetic order, or give one to a crystal that really has none."], "caution": "Some of these results are doubtful; see the notes after them.", "values": {"has_imaginary_modes": false, "highest_frequency_cm-1": 562, "optical_frequencies_at_gamma_cm-1": [69, 69, 81, 82, 82, 85, 85, 86, 93, 93, 104, 108, 111, 113, 118, 120, 122, 124, 136, 137, 139, 141, 143, 159, 175, 193, 193, 198, 228, 234, 249, 250, 262, 264, 275, 296, 301, 311, 312, 316, 323, 332, 337, 348, 354, 357, 375, 376, 389, 404, 406, 416, 422, 442, 443, 446, 459, 463, 466, 474, 480, 490, 562], "frequencies_at_zone_boundary_cm-1": {"q = (1/2, 0, 1/2)": [49, 50, 53, 56, 78, 81, 85, 86, 87, 90, 94, 95, 98, 100, 103, 103, 107, 108, 117, 118, 131, 134, 136, 138, 144, 145, 167, 178, 185, 193, 196, 222, 237, 251, 256, 256, 266, 267, 294, 305, 310, 315, 318, 328, 332, 341, 342, 352, 365, 375, 382, 390, 406, 410, 423, 425, 436, 445, 450, 451, 458, 463, 475, 475, 533, 537], "q = (0, 1/2, 1)": [56, 64, 67, 70, 72, 74, 76, 77, 84, 84, 94, 97, 102, 102, 106, 108, 111, 116, 119, 122, 126, 131, 133, 139, 146, 152, 155, 172, 182, 192, 200, 217, 232, 249, 251, 266, 275, 276, 296, 308, 314, 317, 323, 325, 331, 339, 343, 352, 359, 373, 379, 392, 404, 412, 419, 420, 433, 443, 448, 451, 456, 464, 493, 502, 510, 537], "q = (0, 0, 3/2)": [68, 68, 73, 74, 77, 79, 82, 82, 86, 89, 92, 95, 97, 98, 98, 109, 115, 118, 120, 122, 127, 128, 130, 133, 134, 149, 167, 170, 174, 192, 193, 228, 229, 247, 247, 255, 275, 278, 306, 309, 311, 315, 322, 324, 332, 334, 344, 351, 359, 371, 372, 384, 401, 402, 419, 421, 437, 439, 456, 464, 476, 483, 492, 499, 508, 517]}, "dispersion_cm-1": {"(ζ, 0, 0)": {"ζ = 0": [0, 0, 0, 69, 69, 81, 82, 82, 85, 85, 86, 93, 93, 104, 107, 111, 113, 118, 120, 122, 124, 136, 137, 139, 141, 143, 159, 175, 193, 193, 198, 228, 234, 249, 250, 262, 264, 275, 296, 301, 311, 312, 316, 323, 332, 337, 348, 354, 357, 375, 376, 389, 404, 406, 416, 422, 442, 443, 446, 459, 463, 466, 474, 480, 490, 562], "ζ = 3/4*": [58, 62, 65, 67, 74, 78, 79, 84, 85, 87, 91, 94, 97, 103, 107, 109, 112, 116, 118, 123, 127, 130, 135, 139, 143, 153, 155, 171, 182, 193, 201, 219, 228, 245, 250, 268, 270, 276, 297, 306, 314, 316, 326, 328, 331, 336, 347, 351, 357, 375, 384, 387, 403, 408, 419, 424, 431, 444, 446, 452, 466, 467, 485, 500, 514, 534], "ζ = 3/2": [57, 62, 66, 71, 74, 75, 75, 77, 84, 87, 90, 96, 101, 103, 104, 107, 109, 115, 120, 121, 124, 132, 133, 137, 144, 150, 162, 173, 179, 193, 198, 215, 237, 251, 255, 264, 275, 278, 289, 305, 311, 319, 324, 329, 331, 333, 342, 353, 367, 376, 378, 396, 399, 401, 413, 413, 433, 434, 447, 460, 473, 475, 476, 488, 520, 540]}, "(ζ, ζ, 0)": {"ζ = 0": [0, 0, 0, 69, 69, 81, 82, 82, 85, 85, 86, 93, 93, 104, 107, 111, 113, 118, 120, 122, 124, 136, 137, 139, 141, 143, 159, 175, 193, 193, 198, 228, 234, 249, 250, 262, 264, 275, 296, 301, 311, 312, 316, 323, 332, 337, 348, 354, 357, 375, 376, 389, 404, 406, 416, 422, 442, 443, 446, 459, 463, 466, 474, 480, 490, 562], "ζ = 1/3*": [47, 49, 64, 72, 73, 77, 80, 82, 84, 88, 89, 94, 95, 102, 103, 106, 113, 114, 117, 126, 128, 131, 134, 143, 144, 149, 158, 178, 181, 193, 199, 220, 232, 248, 250, 267, 270, 272, 298, 305, 313, 316, 320, 326, 332, 335, 345, 353, 359, 374, 379, 390, 404, 412, 415, 421, 436, 443, 446, 453, 458, 464, 485, 500, 505, 545], "ζ = 1/2": [56, 64, 67, 70, 72, 74, 76, 77, 84, 84, 94, 97, 102, 102, 106, 108, 111, 116, 119, 122, 126, 131, 133, 139, 146, 152, 155, 172, 182, 192, 200, 217, 232, 249, 251, 266, 275, 276, 296, 308, 314, 317, 323, 325, 331, 339, 343, 352, 359, 373, 379, 392, 404, 412, 419, 420, 433, 443, 448, 451, 456, 464, 493, 502, 510, 537]}, "(0, 0, ζ)": {"ζ = 0": [0, 0, 0, 69, 69, 81, 82, 82, 85, 85, 86, 93, 93, 104, 107, 111, 113, 118, 120, 122, 124, 136, 137, 139, 141, 143, 159, 175, 193, 193, 198, 228, 234, 249, 250, 262, 264, 275, 296, 301, 311, 312, 316, 323, 332, 337, 348, 354, 357, 375, 376, 389, 404, 406, 416, 422, 442, 443, 446, 459, 463, 466, 474, 480, 490, 562], "ζ = 3/4*": [49, 51, 70, 72, 74, 78, 78, 82, 85, 87, 89, 94, 98, 103, 106, 114, 116, 116, 122, 125, 127, 129, 134, 137, 140, 142, 163, 171, 189, 191, 197, 223, 230, 251, 255, 261, 267, 279, 298, 305, 312, 318, 321, 328, 330, 342, 345, 352, 363, 376, 383, 392, 401, 408, 414, 419, 430, 441, 453, 455, 459, 466, 471, 505, 519, 534], "ζ = 3/2": [68, 68, 73, 74, 77, 79, 82, 82, 86, 89, 92, 95, 97, 98, 98, 109, 115, 118, 120, 122, 127, 128, 130, 133, 134, 149, 167, 170, 174, 192, 193, 228, 229, 247, 247, 255, 275, 278, 306, 309, 311, 315, 322, 324, 332, 334, 344, 351, 359, 371, 372, 384, 401, 402, 419, 421, 437, 439, 456, 464, 476, 483, 492, 499, 508, 517]}}, "density_of_states": {"bin_width_cm-1": 40, "percent_of_modes": [1, 9, 19, 11, 7, 3, 8, 7, 9, 6, 8, 8, 3, 2, 0]}, "mean_frequency_cm-1": 249, "mean_frequency_by_element_cm-1": {"Ba": 105, "Ca": 232, "Ir": 174, "O": 346}, "debye_temperature_of_the_mean_frequency_K": 477, "widest_gap_cm-1": 14, "branch_groups": [{"branches": 31, "range_cm-1": [0, 201], "kinetic_energy_percent": {"Ba": 67, "Ir": 15, "O": 14}}, {"branches": 7, "range_cm-1": [215, 279], "kinetic_energy_percent": {"O": 79, "Ca": 17}}, {"branches": 28, "range_cm-1": [289, 562], "kinetic_energy_percent": {"O": 94}}], "zero_point_energy_meV_per_atom": 46.2, "vibrational_free_energy_meV_per_atom": {"50 K": 46, "100 K": 43, "200 K": 28, "298 K": 4, "600 K": -109, "1000 K": -317}, "vibrational_entropy_J_per_K_mol_atoms": {"50 K": 2.9, "100 K": 8.8, "200 K": 19.3, "298 K": 27.4, "600 K": 43.5, "1000 K": 55.9}, "isochoric_heat_capacity_J_per_K_mol_atoms": {"50 K": 5.7, "100 K": 11.7, "200 K": 18.7, "298 K": 21.6, "600 K": 24.0, "1000 K": 24.6}, "isochoric_specific_heat_at_298_K_J_per_g_K": 0.301, "mean_on_site_force_constant_N_per_m": {"Ba": 104, "Ca": 140, "Ir": 512, "O": 124}, "rms_displacement_along_one_axis_at_298_K_Å": {"Ba": 0.086, "Ca": 0.081, "Ir": 0.063, "O": 0.092}, "rms_displacement_along_one_axis_at_0_K_Å": {"Ba": 0.037, "Ca": 0.046, "Ir": 0.027, "O": 0.06}, "rms_displacement_by_axis_at_298_K_Å": {"Ba": {"c": 0.085, "perpendicular to c": 0.087}, "Ca": {"c": 0.075, "perpendicular to c": 0.084}, "Ir": {"c": 0.06, "perpendicular to c": 0.064}, "O": {"c": 0.087, "perpendicular to c": 0.094}}}, "structure": {"cell": {"a": 10.262, "c": 12.195}, "sites": [["Ba", "3a", 0, 0, 0], ["Ba", "9d", 0.3645, 0, 0], ["Ba", "9e", 0.6385, 0, 0.5], ["Ca", "3b", 0, 0, 0.5], ["Ir", "6c", 0, 0, 0.2583], ["O", "18f", 0.0202, 0.1739, 0.1599], ["O", "18f", 0.0192, 0.8495, 0.6406]], "relaxed_in": "r²SCAN", "starting_structure": "a guess, made by putting other elements into another crystal's structure, and relaxing or resizing it with learned potentials"}, "ground_state": {"method": "r²SCAN", "program": "dft", "energy_above_hull_meV_per_atom": 8, "magnetic_order": "ferromagnetic", "kind_of_order_is_decided_in_this_method": false}, "notes_on_the_results": {"notes": ["With so small a gap the electrons are smeared by 0.15 eV, as a metal's are, which can put some of them across it.", "The band gap in r²SCAN is too small for Born charges, so the LO–TO splitting is left out near Γ, and the top of each band of modes may be too low. So may the highest frequency, and any gap between the bands may be too wide or not be real.", "The zone's boundary is listed only where a wave doubles the cell. The softest mode there has 83% of its kinetic energy on Ba. Ba moves furthest.", "The forces are those of its calculated ferromagnetic order at 0 K.", "The remaining notes are on the crystal's structure and ground state.", "The magnetic order is undecided, since the lowest states are too close to rank with confidence.", "The gap depends on the order: in r²SCAN and on the same k-points, another state, with opposed spins and no net moment, has a gap that is 0.19 eV wider.", "A distortion to a lower symmetry strains the crystal by up to 0.6% and shifts atoms by up to 0.04 Å, which is averaged out in the structure that is given.", "Without a U, the gap in r²SCAN of a compound with moments on an open d shell can be several times too narrow."]}, "run_times": {"this_property": ["r²SCAN single point, 304 runs (spin-polarised): from 34 s (22 atoms, 128 k-points) to 3.0 min (44 atoms, 64 k-points) on 16 vCPUs (AMD EPYC), summing to 9.5 h.", "phonopy, phonon spectrum and thermal properties from given force constants (22 atoms): 2 s on 4 vCPUs (AMD EPYC).", "phonopy, phonon density of states from given force constants (22 atoms): 2 s on 4 vCPUs (AMD EPYC).", "phonopy, phonon dispersion from given force constants (22 atoms): 2 s on 4 vCPUs (AMD EPYC).", "Together these used 152 vCPU-hours."]}}